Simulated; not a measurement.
{"property": "nucleation of a metal on a surface: a small cluster, flat against heaped", "metal": "Ir", "atoms": 2, "substrate": "a free monolayer of MoS₂, with one top S in 16 missing", "series": ["Ir clusters on a free monolayer of MoS₂, with one top S in 16 missing, by the number of atoms", "Clusters of 2 atoms on a free monolayer of MoS₂, with one top S in 16 missing, by the metal", "Clusters of 2 Ir atoms, by the substrate"], "slab": "The sheet has the bulk crystal's lattice, and one atom is held so that it can't drift. Its cell has 47 atoms.", "method": "Plane-wave PAW DFT, with a dipole correction, a 2×2 k-mesh and 0.03 eV of Gaussian smearing, from which the energies are extrapolated to none. r²SCAN+rVV10 (cutoff 570 eV) chose the structures. PBEsol (420 eV) and rev-vdW-DF2 (420 eV) relaxed those again wherever they give a value, with no wider search. All are on r²SCAN+rVV10's lattice. HSE06+D3(BJ) (420 eV) gives single points on r²SCAN+rVV10's structures. In the DFT code each final energy had a search for lower electronic states with collinear spins, which doesn't try every magnetic order. There is no spin–orbit, zero-point or thermal term, and no vibrations were calculated. The free atom is in each method's lowest state, which needn't be the real atom's.", "search": "The learned potentials PET-MAD-S v1.6.0 and PET-OMat-S v1.0.0 (with D3) and a third one relaxed 350 random, grown and altered starts, and any that split or came within 4.3 Å of its periodic image was dropped. r²SCAN+rVV10 at 450 eV on a 1×1 k-mesh shifted off Γ began to relax 16 of their low structures, and went on with 5, of which 3 had the full settings. A potential also chose some of the relaxations' steps, but every structure here ends on DFT's own forces (at most 0.06 eV/Å, or 0.08 in the other relaxed methods).", "definitions": "A cluster is heaped if an atom sits on top of others, or stands over 1.2 Å above one and clearly further from the slab, so an upright one counts. Any other is called flat, and can be tilted, puckered or even three-dimensional. Either may be a saddle. One under which a bond of the slab has parted counts apart, as reacted. Reactions, alloying and defects weren't searched for. But for their difference, the energies are of the lower of flat and heaped, and a positive binding is a gain.", "known_errors": "This method missed our own marks against measurements. In r²SCAN+rVV10, dimers' binding on metals had a median error of 47% (0.09 eV; always guessing the measured median gives 34%), too strong in 6 of 14, with the right sign in 10 of 11 changes over 0.1 eV. Lone atoms' binding, nearly all on metals, had a median error of 26% (0.53 eV; always guessing the measured median gives 15%), too strong in 21 of 26, with the right sign in 48 of 62 changes over 0.1 eV. Whether the flat cluster of six is the lower gave the observed wetting in 50 of 59 pairs, and wrongly said 'wets' in 9 and 'does not wet' in 0, while guessing that metals alone are wetted gets 50. No nitride, silica or passivated face was among these. A search of twice the effort from another seed, on 25 random pairs of this sort, ended over 0.1 eV lower for 8 of 129 structures and as much higher for 1 (by at most 1.2 eV, or 11% of that one's binding against free atoms). It found 6 forms that the first hadn't, and missed 3. With a denser mesh (and a metal one layer thicker) or a wider sheet, the binding per atom of 12 clusters of four against free atoms moved by at most 0.09 eV (2%). Heaped less flat moved by at most 0.11 eV (10% of its mean size), but for one case whose new search missed the lowest heap, by 2.0 eV.", "doubts": ["The lone adatom sits in the cell's one vacancy, so a binding against lone adatoms or smaller clusters sets one cluster on one vacancy against parts that each have their own. It's far weaker than the binding of an atom that arrives over the perfect sheet, and a negative value doesn't mean that the atoms repel.", "Some of these results are doubtful; see the notes after them."], "energies_eV": {"heaped less flat, for the whole cluster (positive if flat is lower)": {"r²SCAN+rVV10": 3.04, "PBEsol": 3.58, "rev-vdW-DF2": 3.19, "HSE06+D3(BJ)": 3.3}, "binding per atom, against lone adatoms": {"r²SCAN+rVV10": -0.41, "PBEsol": -0.19, "rev-vdW-DF2": -0.32, "HSE06+D3(BJ)": -0.62}, "binding of the last atom, against a lone adatom": {"r²SCAN+rVV10": -0.83, "PBEsol": -0.38, "rev-vdW-DF2": -0.64, "HSE06+D3(BJ)": -1.23}, "energy per atom over the bulk metal": {"r²SCAN+rVV10": 2.54, "PBEsol": 2.4, "rev-vdW-DF2": 2.39}, "binding per atom, against free atoms": {"r²SCAN+rVV10": 5.03, "PBEsol": 5.97, "rev-vdW-DF2": 5.32, "HSE06+D3(BJ)": 4.9}}, "agreement_on_the_sign": {"heaped less flat, for the whole cluster (positive if flat is lower)": "all 4 methods agree", "binding per atom, against lone adatoms": "all 4 methods agree"}, "structures_in_r²SCAN+rVV10": {"surface_cell_ang": [[12.69, 0.0], [-6.35, 10.99]], "flat": {"shape": "a line", "raised_atoms": 0, "distances_between_neighbours_ang": [2.34], "each_atom's_nearest_in_the_slab_ang": ["S 2.42, S 2.42, Mo 2.64, Mo 2.64", "S 2.29, S 2.29, Mo 2.58"], "heights_over_the_clean_slab's_highest_atom_but_H_ang": [0.49, 0.89], "largest_move_of_a_slab_atom_but_H_ang": 0.16, "bader_charge_e": -0.16, "atoms'_Hirshfeld_moments_muB": [0.0, 0.0], "moment_of_the_cell_muB": 0.0, "highest_filled_and_lowest_empty_level_on_the_mesh_from_the_vacuum_eV": [-5.1, -4.67], "binding_within_the_cluster_lifted_off_and_frozen_eV": 3.86, "binding_of_that_frozen_cluster_to_the_slab_eV": 6.21, "distance_to_its_periodic_image_ang": 10.8, "atoms_from_its_middle_ang": ["Ir -1.00 -0.58 -0.20", "Ir 1.00 0.58 0.20"], "nearest_slab_atoms_ang": ["S 1.40 2.65 -0.70", "S 2.99 -0.11 -0.70", "S -1.74 -2.84 -0.63", "S -3.33 -0.09 -0.63", "Mo 1.47 0.85 -2.32", "Mo -0.20 -1.98 -2.28", "Mo -1.82 0.82 -2.28", "S 1.41 -2.85 -0.73", "S -1.77 2.65 -0.73", "Mo -3.31 -1.91 -2.24"]}, "heaped": {"shape": "a line", "raised_atoms": 1, "distances_between_neighbours_ang": [2.3], "each_atom's_nearest_in_the_slab_ang": ["S 3.98", "S 2.29, S 2.30, S 2.30"], "heights_over_the_clean_slab's_highest_atom_but_H_ang": [3.58, 1.29], "largest_move_of_a_slab_atom_but_H_ang": 0.1, "bader_charge_e": 0.15, "atoms'_Hirshfeld_moments_muB": [2.3, 0.7], "moment_of_the_cell_muB": 4.0, "highest_filled_and_lowest_empty_level_on_the_mesh_from_the_vacuum_eV": [-5.24, -4.86], "binding_within_the_cluster_lifted_off_and_frozen_eV": 3.95, "binding_of_that_frozen_cluster_to_the_slab_eV": 3.07, "distance_to_its_periodic_image_ang": 12.7, "atoms_from_its_middle_ang": ["Ir -0.01 0.07 1.15", "Ir 0.01 -0.07 -1.15"], "nearest_slab_atoms_ang": ["S -0.03 1.83 -2.42", "S -1.63 -1.09 -2.39", "S 1.66 -1.09 -2.39", "Mo 0.01 -0.14 -3.98"]}}, "states_in_HSE06+D3(BJ)": {"flat": {"moment_of_the_cell_muB": 0.0, "highest_filled_and_lowest_empty_level_on_the_mesh_from_the_vacuum_eV": [-5.36, -4.36]}, "heaped": {"moment_of_the_cell_muB": 4.0, "highest_filled_and_lowest_empty_level_on_the_mesh_from_the_vacuum_eV": [-5.46, -4.67]}, "clean slab": {"band_edges_from_the_vacuum_on_a_3x3_mesh_through_Gamma_eV": [-6.25, -4.62]}, "D3's_part_of_heaped_less_flat_which_can_jump_with_coordination_eV": 0.5}, "lone_adatom": {"binding_against_the_free_atom_eV": {"r²SCAN+rVV10": 5.45, "PBEsol": 6.16, "rev-vdW-DF2": 5.64, "HSE06+D3(BJ)": 5.51}, "in_r²SCAN+rVV10": {"each_atom's_nearest_in_the_slab_ang": ["Mo 2.51, Mo 2.60, Mo 2.60"], "heights_over_the_clean_slab's_highest_atom_but_H_ang": [0.18], "largest_move_of_a_slab_atom_but_H_ang": 0.12, "bader_charge_e": -0.3, "atoms'_Hirshfeld_moments_muB": [0.8], "moment_of_the_cell_muB": 1.0, "highest_filled_and_lowest_empty_level_on_the_mesh_from_the_vacuum_eV": [-5.54, -5.0]}}, "free_atom's_unpaired_electrons": {"r²SCAN+rVV10": 3.0, "PBEsol": 3.0, "rev-vdW-DF2": 3.0, "HSE06+D3(BJ)": 3.0}, "bulk_metal_cohesive_energy_eV": {"r²SCAN+rVV10": 7.58, "PBEsol": 8.38, "rev-vdW-DF2": 7.71}, "clean_slab_in_r²SCAN+rVV10": {"band_edges_from_the_vacuum_on_a_3x3_mesh_through_Gamma_eV": [-6.02, -4.85]}, "notes_on_the_results": {"doubts": ["Only the flat cluster has an atom in the vacancy, so heaped less flat is largely the vacancy's binding, and not a preference of shape."]}, "run_times": ["relaxations with a learned potential, and not DFT, 6 runs (48 to 49 atoms): 1 to 12 s each on one shared H100.", "search for a cluster's structures on the learned potential PET-MAD-S v1.6.0, 2 runs (48 to 49 atoms): 97 to 203 s each on 8 vCPUs (AMD EPYC).", "search for a cluster's structures on the learned potential PET-OMat-S v1.0.0, 2 runs (48 to 49 atoms): 93 to 295 s each on 8 vCPUs (AMD EPYC).", "r²SCAN+rVV10 points of a first look at a cluster, in the DFT code, 11 runs (48 to 49 atoms): 93 to 463 s each on 8 vCPUs (AMD EPYC, Intel Xeon).", "r²SCAN+rVV10 points of a first look at a cluster (first steps chosen on PET-MAD-S v1.6.0, corrected to them), in the DFT code, 4 runs (48 to 49 atoms): 104 to 592 s each on 8 vCPUs (AMD EPYC, Intel Xeon).", "r²SCAN+rVV10 points of a first look at a cluster (first steps chosen on PET-OMat-S v1.0.0, corrected to them), in the DFT code, 5 runs (48 to 49 atoms): 140 to 568 s each on 8 vCPUs (AMD EPYC, Intel Xeon).", "r²SCAN+rVV10 points that relax a cluster (first steps chosen on PET-MAD-S v1.6.0, corrected to them), in the DFT code, 3 runs (48 to 49 atoms): 34 to 404 s each on 8 vCPUs (AMD EPYC, Intel Xeon).", "r²SCAN+rVV10 points that relax a cluster, in the DFT code (49 atoms): 89 s on 8 vCPUs (AMD EPYC).", "r²SCAN+rVV10 points that relax a cluster (first steps chosen on PET-OMat-S v1.0.0, corrected to them), in the DFT code, 2 runs (48 to 49 atoms): 123 to 679 s each on 8 vCPUs (AMD EPYC, Intel Xeon).", "r²SCAN+rVV10 points that relax a cluster, with the search for lower states (first steps chosen on PET-MAD-S v1.6.0, corrected to them), in the DFT code, 2 runs (48 to 49 atoms): 305 to 318 s each on 16 vCPUs (AMD EPYC, Intel Xeon).", "r²SCAN+rVV10 points that relax a cluster, with the search for lower states, in the DFT code, 2 runs (49 atoms): 1,030 to 1,033 s each on 16 vCPUs (AMD EPYC).", "PBEsol points that relax a cluster, with the search for lower states (first steps chosen on PET-MAD-S v1.6.0, corrected to them), in the DFT code, 2 runs (48 to 49 atoms): 110 to 151 s each on 16 vCPUs (Intel Xeon).", "rev-vdW-DF2 points that relax a cluster, with the search for lower states (first steps chosen on PET-MAD-S v1.6.0, corrected to them), in the DFT code, 2 runs (48 to 49 atoms): 133 to 138 s each on 16 vCPUs (AMD EPYC, Intel Xeon).", "HSE06+D3(BJ) single point of a cluster on its slab, with the search for lower states, in the DFT code, 3 runs (48 to 49 atoms): 43 to 111 s each on one H200.", "r²SCAN+rVV10 single points of a cluster lifted off its slab, with the search for lower states, in the DFT code, 2 runs (2 atoms): 225 to 394 s each on 8 vCPUs (AMD EPYC, Intel Xeon).", "PBEsol points that relax a cluster, with the search for lower states, in the DFT code (49 atoms): 208 s on 16 vCPUs (Intel Xeon).", "rev-vdW-DF2 points that relax a cluster, with the search for lower states, in the DFT code (49 atoms): 457 s on 16 vCPUs (Intel Xeon).", "r²SCAN+rVV10 relaxation of a clean slab (47 atoms): 125 s on 16 vCPUs (AMD EPYC).", "test of whether clusters break a slab's bonds, on the learned potential PET-MAD-S v1.6.0 (51 atoms): 112 s on 4 vCPUs (AMD EPYC).", "test of whether clusters break a slab's bonds, on the learned potential PET-OMat-S v1.0.0 (51 atoms): 91 s on 4 vCPUs (AMD EPYC).", "drawing of a cluster's random starts, 14 runs (48 to 53 atoms): 1 to 4 s each on 4 vCPUs (AMD EPYC).", "r²SCAN+rVV10 points that relax a cluster, with the search for lower states (first steps chosen on PET-OMat-S v1.0.0, corrected to them), in the DFT code (48 atoms): 295 s on 16 vCPUs (AMD EPYC).", "PBEsol relaxation of a clean slab, 2 runs (47 atoms): 14 to 40 s each on 16 vCPUs (AMD EPYC).", "rev-vdW-DF2 relaxation of a clean slab, 2 runs (47 atoms): 23 to 50 s each on 16 vCPUs (AMD EPYC).", "r²SCAN+rVV10 single point of a clean slab, with the search for lower states, in the DFT code (47 atoms): 790 s on 16 vCPUs (Intel Xeon).", "r²SCAN+rVV10 states of a free atom in the DFT code (1 atoms): 242 s on 8 vCPUs (AMD EPYC).", "r²SCAN+rVV10 relaxation of a bulk metal in the DFT code (1 atoms): 12 s on 8 vCPUs (AMD EPYC).", "r²SCAN+rVV10 single point of a clean slab, for its band edges, in the DFT code (47 atoms): 10 s on one H200.", "PBEsol single point of a clean slab, with the search for lower states, in the DFT code (47 atoms): 35 s on 16 vCPUs (AMD EPYC).", "PBEsol states of a free atom in the DFT code (1 atoms): 30 s on 8 vCPUs (AMD EPYC).", "PBEsol relaxation of a bulk metal in the DFT code (1 atoms): 8 s on 8 vCPUs (AMD EPYC).", "rev-vdW-DF2 single point of a clean slab, with the search for lower states, in the DFT code (47 atoms): 39 s on 16 vCPUs (AMD EPYC).", "rev-vdW-DF2 states of a free atom in the DFT code (1 atoms): 164 s on 8 vCPUs (AMD EPYC).", "rev-vdW-DF2 relaxation of a bulk metal in the DFT code (1 atoms): 7 s on 8 vCPUs (AMD EPYC).", "HSE06+D3(BJ) single point of a clean slab, with the search for lower states, in the DFT code (47 atoms): 30 s on one H100.", "HSE06+D3(BJ) states of a free atom in the DFT code (1 atoms): 198 s on 8 vCPUs (AMD EPYC).", "HSE06+D3(BJ) single point of a clean slab, for its band edges, in the DFT code (47 atoms): 10 s on one H100."]}